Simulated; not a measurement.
{"formula": "Nb2Mn3Sn", "space_group": "P6_3/mmc", "property": "altermagnetism and spin splitting", "method": {"name": "r²SCAN", "program": "dft", "known_error": "Its classing of a given order agreed with a second analysis for all 137 antiferromagnets in our tests, so it is as sure as the calculated order and structure."}, "notes": ["The values leave out spin–orbit coupling.", "The remaining notes are on the crystal's structure and ground state.", "r²SCAN can give a metal moments that are too large, or that the real one lacks, and can choose the wrong order.", "r²SCAN's large moments on Mn made several metals' volumes over 5% too large in our tests."], "caution": "The crystal's structure or ground state is in some doubt; see the notes after the results.", "values": {"is_altermagnet": false, "largest_spin_moment_within_a_sphere_μB": 3.21}, "structure": {"cell": {"a": 5.128, "c": 8.55}, "sites": [["Nb", "4f", "1/3", "2/3", 0.0646], ["Mn", "6h", 0.8236, 0.6472, 0.25], ["Sn", "2a", 0, 0, 0]], "relaxed_in": "r²SCAN", "starting_structure": "a guess, made by putting other elements into a structure that a learned potential had relaxed, and scaling its cell"}, "ground_state": {"method": "r²SCAN", "program": "dft", "energy_above_hull_meV_per_atom": 38, "magnetic_order": "antiferromagnetic"}, "notes_on_the_results": {"notes": ["In the calculated order, spins are opposed in 2/3 of the Mn–Mn pairs at 2.41 Å and in 2/3 at 2.71 Å. The real crystal's pattern can be another.", "It isn't an altermagnet, since a translation takes one spin's atoms to the other's, which makes the two spins' bands the same at every k-point. None of the orders that were searched is one.", "The remaining notes are on the crystal's structure and ground state.", "In its magnetic order, a distortion strains the crystal by up to 0.7% and shifts atoms by up to 0.08 Å, which is averaged out in the structure that is given."]}}